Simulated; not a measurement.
{"material": "amorphous Al₆₀Si₄₀ oxynitride with 35% N", "family": "silicate, aluminate and oxynitride glasses", "design": {"Al": 60, "Mg": 0, "Sr": 0, "La": 0, "Y": 0, "Sc": 0, "Ta": 0, "Ti": 0, "nitrogen": 35}, "nominal_atomic_percent": {"Al": 24.52, "Si": 16.35, "O": 38.44, "N": 20.7}, "method": "One small cell of this glass, which a learned potential quenched from the melt. r²SCAN in the DFT code relaxed the atoms without spin, in a cell whose volume the potential had set, and HSE06 was run on the result. A gap lies between a cell's highest filled and lowest empty levels at Γ, so tail and defect states count. The formation energy is from the elements' crystals and O₂ and N₂ molecules, with no correction. The quench is many orders of magnitude faster than any real melt's, and the glass has no hydrogen or pores, so a deposited film may be denser or lighter. This composition may crystallise, unmix or lose nitrogen when it is really melted.", "check_against_measurements": "None of these values has been checked against measurements.", "atoms_in_the_cell": {"Al": 21, "N": 17, "O": 32, "Si": 13}, "shows_crystalline_order": false, "formation_energy_ev_per_atom": -2.317, "r2scan_gap_ev": 3.675, "hse06_gap_ev": 4.601, "relaxation": {"converged": true, "steps": 5, "energy_change_ev": -0.082, "largest_force_left_ev_per_angstrom": 0.029}, "structure_from_the_learned_potential": {"cubic_cell_side_angstrom": 9.896, "positions_angstrom": {"Al": [[0.722, 8.538, 1.638], [2.418, 4.023, 0.885], [5.817, 6.711, 1.294], [8.05, 7.063, 7.527], [6.573, 4.201, 0.32], [3.92, 7.189, 3.209], [8.408, 2.381, 6.05], [7.231, 9.886, 6.511], [2.192, 4.2, 7.748], [6.476, 9.342, 1.917], [6.818, 2.056, 8.697], [9.18, 0.392, 3.643], [3.56, 5.391, 5.77], [4.557, 4.098, 2.956], [4.361, 9.502, 5.242], [1.583, 2.627, 2.944], [8.182, 9.19, 9.348], [3.588, 1.954, 8.669], [5.988, 7.221, 5.38], [0.919, 6.401, 9.401], [9.105, 1.234, 1.057]], "N": [[1.232, 4.245, 2.214], [4.081, 3.98, 4.719], [3.764, 8.718, 6.802], [2.887, 2.506, 6.945], [1.307, 7.661, 5.776], [7.783, 3.67, 8.928], [3.655, 5.365, 7.585], [0.453, 8.948, 3.395], [9.743, 5.74, 4.117], [0.024, 2.608, 7.14], [7.265, 8.048, 0.681], [4.339, 7.719, 9.306], [1.684, 7.93, 8.568], [0.129, 6.711, 1.31], [3.436, 2.83, 1.994], [2.121, 6.734, 3.315], [5.19, 2.454, 9.478]], "O": [[2.511, 3.213, 9.252], [8.015, 3.755, 5.088], [5.44, 7.997, 2.544], [7.078, 1.719, 6.989], [7.053, 6.215, 4.528], [1.702, 4.993, 6.052], [1.409, 0.189, 6.652], [6.135, 8.995, 5.303], [8.508, 0.766, 5.238], [3.144, 0.353, 9.159], [5.264, 0.664, 1.714], [0.021, 2.476, 0.096], [4.467, 1.291, 5.028], [7.716, 0.934, 9.727], [3.238, 8.842, 4.043], [6.229, 7.116, 7.201], [8.84, 6.657, 9.037], [6.06, 9.584, 7.982], [4.411, 6.697, 4.92], [9.681, 9.477, 0.466], [2.416, 8.614, 1.223], [7.906, 0.353, 2.429], [8.371, 8.811, 7.549], [4.618, 5.743, 2.342], [0.147, 1.639, 2.633], [2.644, 5.709, 0.144], [5.924, 3.38, 1.89], [7.387, 5.571, 1.308], [1.853, 2.176, 4.764], [5.383, 5.494, 9.797], [8.949, 6.024, 6.368], [0.608, 4.751, 8.616]], "Si": [[0.631, 6.129, 5.594], [4.898, 2.143, 1.271], [9.454, 3.373, 8.73], [3.99, 6.009, 9.058], [8.385, 6.744, 0.756], [3.521, 2.532, 5.311], [2.041, 8.584, 7.028], [1.366, 1.786, 6.487], [0.855, 5.776, 2.71], [8.296, 5.294, 4.851], [2.875, 8.726, 9.596], [1.699, 8.175, 4.148], [5.044, 8.351, 7.865]]}}, "structure_relaxed_by_dft": {"cubic_cell_side_angstrom": 9.896, "positions_angstrom": {"Al": [[0.724, 8.537, 1.636], [2.442, 4.02, 0.901], [5.802, 6.705, 1.276], [8.044, 7.059, 7.54], [6.545, 4.18, 0.297], [3.918, 7.187, 3.209], [8.402, 2.38, 6.047], [7.215, 9.894, 6.505], [2.209, 4.194, 7.757], [6.485, 9.344, 1.895], [6.811, 2.045, 8.688], [9.173, 0.393, 3.637], [3.561, 5.398, 5.765], [4.561, 4.082, 2.958], [4.344, 9.505, 5.243], [1.589, 2.624, 2.954], [8.209, 9.215, 9.352], [3.599, 1.961, 8.681], [5.984, 7.219, 5.385], [0.927, 6.39, 9.415], [9.124, 1.242, 1.058]], "N": [[1.233, 4.241, 2.214], [4.057, 3.98, 4.713], [3.761, 8.721, 6.807], [2.901, 2.497, 6.959], [1.322, 7.662, 5.763], [7.775, 3.658, 8.914], [3.665, 5.361, 7.582], [0.429, 8.939, 3.389], [9.746, 5.734, 4.122], [0.012, 2.597, 7.134], [7.266, 8.058, 0.656], [4.347, 7.732, 9.317], [1.681, 7.928, 8.579], [0.126, 6.711, 1.319], [3.441, 2.806, 2.002], [2.119, 6.732, 3.307], [5.203, 2.465, 9.485]], "O": [[2.532, 3.226, 9.264], [8.011, 3.756, 5.084], [5.441, 7.993, 2.523], [7.064, 1.722, 6.975], [7.068, 6.217, 4.551], [1.692, 4.998, 6.063], [1.419, 0.188, 6.661], [6.123, 8.994, 5.291], [8.515, 0.771, 5.238], [3.149, 0.357, 9.16], [5.263, 0.649, 1.699], [0.035, 2.474, 0.084], [4.453, 1.296, 5.027], [7.731, 0.954, 9.725], [3.223, 8.85, 4.045], [6.235, 7.133, 7.198], [8.843, 6.645, 9.04], [6.034, 9.622, 7.977], [4.41, 6.706, 4.925], [9.7, 9.493, 0.465], [2.422, 8.594, 1.225], [7.91, 0.361, 2.416], [8.351, 8.808, 7.553], [4.611, 5.733, 2.343], [0.155, 1.636, 2.635], [2.648, 5.709, 0.147], [5.928, 3.361, 1.893], [7.376, 5.575, 1.304], [1.847, 2.167, 4.785], [5.363, 5.487, 9.796], [8.959, 6.022, 6.377], [0.614, 4.75, 8.609]], "Si": [[0.639, 6.138, 5.59], [4.908, 2.13, 1.268], [9.453, 3.368, 8.73], [3.985, 6.025, 9.053], [8.376, 6.747, 0.746], [3.517, 2.538, 5.327], [2.036, 8.57, 7.034], [1.37, 1.785, 6.499], [0.851, 5.767, 2.708], [8.308, 5.293, 4.87], [2.875, 8.729, 9.599], [1.687, 8.175, 4.132], [5.039, 8.379, 7.875]]}}, "run_times": ["a learned potential's quench at 7 K/ps in LAMMPS, 4 melts to a run, 4 runs (399 to 401 atoms): 3,792 to 5,922 s each on 4 vCPUs (AMD EPYC, Intel Xeon).", "a learned potential's quench of 6 small cells in LAMMPS (83 atoms): 231 s on 4 vCPUs (Intel Xeon).", "r²SCAN relaxation, 6 runs (81 to 83 atoms): 14 to 33 s each on 16 vCPUs (AMD EPYC, Intel Xeon).", "r²SCAN single point, 6 runs (81 to 83 atoms): 6 to 9 s each on 16 vCPUs (AMD EPYC, Intel Xeon).", "HSE06 single point, 6 runs (81 to 83 atoms): 11 to 21 s each on 16 vCPUs (AMD EPYC, Intel Xeon)."]}